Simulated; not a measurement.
{"material": "P-4m2 Ga₂AsP(100) [zincblende (110)] on Pnma Sb₂S₃(100)", "family": "junctions of semiconductors and insulators", "design": {"substrate": "Sb2S3", "film": "Ga2AsP", "fit": 1}, "method": "One abrupt interface between two stoichiometric slabs in vacuum, at 0 K, with the film strained to the substrate. Indices are on the axes of each space group's standard setting. Each crystal was relaxed beforehand in r²SCAN+rVV10 in VASP. The learned potential PET-MAD ranked its faces and endings, and with D3 chose the arrangement, and but for magnetic metals and some other magnets set the film's thinning and inner displacements and each slab's far face, which DFT holds as they are. r²SCAN+rVV10 in our DFT code (PAW, 480 eV, dipole correction) relaxed up to 6 Å on each side of the interface, and the same atoms of each slab alone, for up to three pairs of endings. The values are those of the pair with the highest work of separation less the cost of its two cuts, which is the potential's less what the bare slabs gain in DFT. Band edges are those of the unstrained bulk crystals in HSE06, plus any spin–orbit shift from r²SCAN in VASP, lined up by the atoms' potentials in each slab's middle, and followed to the interface along any field there.", "check_against_measurements": {"summary": "The valence offsets were compared with published measurements on 103 pairs, whatever face was measured, and the conduction offsets on 40, many of them derived from measured gaps. They were 0.91 and 0.93 eV off (root mean square). Half of the valence offsets were within 0.38 eV, but 19 missed by over 1 eV, and the worst by 3.9 eV. Sorted afterwards, those with a face that is said to be made neutral by a partly filled plane, or with a warning of a field, did no better than predicting no change, and those with a gap of over 6 eV were about 1.2 eV off. The work and the dipole are unchecked. About a fifth of the library was added after this comparison: most of its magnets, ordered alloys and semimetals, every crystal of over 24 atoms, and those with Pr, Nd or a noble gas.", "properties": {"valence offset": {"bar": "missed, with a mean error in a change of 0.92 eV, against a bar of 0.35 and 1.76 for predicting no change", "least_change_taken_as_resolved": "0.95 eV"}, "conduction offset": {"bar": "missed, with a mean error in a change of 0.70 eV, against a bar of 0.35 and 1.42 for predicting no change", "least_change_taken_as_resolved": "0.95 eV"}}}, "warnings": ["Under this face, Ga₂AsP's ordered cell has planes with unlike shares of As and P, where a random alloy's are alike. So its bare levels and the values belong to this ordering and ending, and needn't be the alloy's.", "Ga₂AsP is a small ordered cell, which stands for a crystal whose mixed atoms are usually disordered. Its gap and band edges may differ from a random one's by a few tenths of an eV.", "Nothing tests how far the two crystals would react in time, or whether this interface could be grown. Other faces, endings or oxygen contents can give very different values."], "substrate": {"formula": "Sb2S3", "space_group": "Pnma", "lattice_lengths_A": [11.443, 3.839, 11.22], "face": "(100)", "cells_in_the_ending": 1, "outer_planes_before_relaxing": "S, SbS at 0.8 Å, SbS at 1.9 Å, SbS at 2.8 Å", "on_the_relaxed_bare_face": "each element's outermost atom lies at a depth of 0.0 Å for S and 0.7 Å for Sb", "hse06_gap_eV": 1.78, "r2scan_rvv10_gap_without_spin_orbit_coupling_eV": 1.47, "spin_orbit_coupling_included": true, "bare_ionisation_energy_eV": 5.77, "bare_electron_affinity_eV": 3.98}, "film": {"formula": "Ga2AsP", "space_group": "P-4m2", "lattice_lengths_A": [3.912, 3.912, 5.561], "face": "(100)", "cells_in_the_ending": 1, "outer_planes_before_relaxing": "GaP, GaAs at 2.0 Å", "on_the_relaxed_bare_face": "each element's outermost atom lies at a depth of 0.0 Å for P, 0.6 Å for Ga and 2.1 Å for As", "note": "The lattice lengths are the unstrained crystal's, and the bare levels the strained film's.", "hse06_gap_eV": 1.76, "r2scan_rvv10_gap_without_spin_orbit_coupling_eV": 1.45, "spin_orbit_coupling_included": true, "bare_ionisation_energy_eV": 5.39, "bare_electron_affinity_eV": 3.63}, "fit": "2 cells of Ga₂AsP(100) on 1 of Sb₂S₃(100), with [010] along [010], in 43.1 Å² and 88 atoms; the film is strained by +0.9% and −1.9% in the plane and +0.1% along its normal", "values": {"valence_offset_eV": 1.18, "conduction_offset_eV": 1.15, "work_of_separation_J_per_m2": 0.35, "shortest_distance_across_A": 2.48, "interface_dipole_eV": 0.8, "alignment": "staggered (type II), with the lower conduction edge in Sb₂S₃ and the higher valence edge in Ga₂AsP"}, "standard_errors": {}, "definitions": {"valence_offset_eV": "The film's valence edge less the substrate's.", "conduction_offset_eV": "The film's conduction edge less the substrate's.", "work_of_separation_J_per_m2": "The energy to part the interface into two relaxed slabs, with the film still strained.", "shortest_distance_across_A": "The shortest distance between an atom of the substrate and one of the film.", "interface_dipole_eV": "How far joining raises the film's levels against the substrate's, from where a common vacuum level puts them."}, "search": ["the learned potential PET-MAD, with D3's dispersion, relaxed 32 placings of 2 pairs of endings, and has a work of separation of 0.37 J/m² for this one", "Sb₂S₃ ends, before relaxing and in one cell of its face, in S, SbS at 0.8 Å, SbS at 1.9 Å, SbS at 2.8 Å", "Ga₂AsP ends, before relaxing and in one cell of its face, in GaP, GaAs at 2.0 Å", "Ga₂AsP's indices are on its ordered cell's axes, and its (100) is the (110) face of its parent zincblende"], "other_endings": ["in the same DFT with Ga₂AsP ending in GaAs, GaP at 2.0 Å, which ranks 0.05 J/m² behind: valence offset +1.18 eV, conduction offset +1.16 eV, dipole +0.80 eV and work of separation 0.30 J/m², with a bare ionisation energy of 5.38 eV for Ga₂AsP and Ga–S nearest across (its joined cell's furthest atom, of S, moved 0.75 Å)"], "bonding": "shortest distance across 2.48 Å (Ga–S, the film's atom first); contacts within 1.17 times their covalent radii and 0.7 Å of both atoms' shortest: Ga–S 2.3 per nm² at 2.48 Å", "structure": {"cell_A": [[3.839, 0.0, 0.0], [0.0, 11.22, 0.0], [0.0, 0.0, 60.48]], "symbols": "S Sb S S Sb Sb S S Sb S S Sb S S Sb Sb S S Sb S S Sb S S Sb Sb S S Sb S S Sb S S Sb Sb S S Sb S Ga As Ga P Ga As Ga P Ga As Ga P Ga As Ga P Ga As Ga P Ga As Ga P Ga As Ga P Ga As Ga P Ga As Ga P Ga As Ga P Ga As Ga P Ga As Ga P", "substrate_atoms": 40, "positions_from_the_learned_potential_A": [[0.95, 2.08, 7.12], [2.87, 0.43, 7.81], [2.87, 4.95, 7.86], [0.96, 9.77, 8.94], [0.95, 3.83, 9.05], [2.87, 7.6, 9.8], [2.87, 1.31, 10.08], [0.95, 6.25, 10.83], [0.95, 10.8, 11.18], [2.87, 9.02, 11.85], [0.96, 3.47, 12.85], [2.88, 5.22, 13.51], [2.88, 0.68, 13.78], [0.96, 6.98, 14.63], [0.96, 1.95, 14.87], [2.88, 9.27, 15.53], [2.88, 4.24, 15.77], [0.96, 10.54, 16.62], [0.96, 6.0, 16.89], [2.88, 7.75, 17.54], [0.96, 2.14, 18.57], [2.88, 0.39, 19.23], [2.88, 4.93, 19.5], [0.96, 9.85, 20.35], [0.96, 3.66, 20.59], [2.88, 7.56, 21.25], [2.88, 1.37, 21.49], [0.96, 6.29, 22.34], [0.96, 10.83, 22.61], [2.88, 9.08, 23.27], [0.98, 3.58, 24.35], [2.9, 5.43, 25.11], [2.9, 0.79, 25.24], [0.98, 6.98, 26.27], [0.98, 2.25, 26.4], [2.89, 9.86, 26.61], [2.9, 4.13, 27.26], [0.97, 10.55, 28.07], [0.98, 5.97, 28.6], [2.9, 7.55, 29.4], [1.0, 3.54, 52.61], [2.92, 7.94, 53.36], [2.93, 6.68, 51.24], [1.01, 5.3, 51.09], [1.01, 3.94, 49.14], [2.93, 8.07, 49.2], [2.93, 6.67, 47.21], [1.01, 5.3, 47.21], [1.01, 3.95, 45.25], [2.93, 8.11, 45.25], [2.93, 6.67, 43.29], [1.01, 5.3, 43.29], [1.01, 3.95, 41.33], [2.93, 8.11, 41.34], [2.93, 6.67, 39.38], [1.01, 5.3, 39.38], [1.01, 3.95, 37.42], [2.93, 8.11, 37.42], [2.93, 6.68, 35.44], [1.01, 5.3, 35.48], [1.0, 3.97, 33.49], [2.92, 8.1, 33.47], [2.91, 6.51, 31.62], [0.99, 5.19, 31.5], [1.0, 9.15, 52.61], [2.92, 2.33, 53.36], [2.93, 1.07, 51.24], [1.01, 10.91, 51.09], [1.01, 9.55, 49.14], [2.93, 2.46, 49.2], [2.93, 1.06, 47.21], [1.01, 10.91, 47.21], [1.01, 9.56, 45.25], [2.93, 2.5, 45.25], [2.93, 1.06, 43.29], [1.01, 10.91, 43.29], [1.01, 9.56, 41.33], [2.93, 2.5, 41.34], [2.93, 1.06, 39.38], [1.01, 10.91, 39.38], [1.01, 9.56, 37.42], [2.93, 2.5, 37.42], [2.93, 1.05, 35.48], [1.0, 10.9, 35.48], [1.0, 9.56, 33.49], [2.92, 2.51, 33.52], [2.92, 0.69, 31.98], [1.0, 10.75, 31.44]], "relaxed_positions_A": [[0.95, 2.08, 7.12], [2.87, 0.43, 7.81], [2.87, 4.95, 7.86], [0.96, 9.77, 8.94], [0.95, 3.83, 9.05], [2.87, 7.6, 9.8], [2.87, 1.31, 10.08], [0.95, 6.25, 10.83], [0.95, 10.8, 11.18], [2.87, 9.02, 11.85], [0.96, 3.47, 12.85], [2.88, 5.22, 13.51], [2.88, 0.68, 13.78], [0.96, 6.98, 14.63], [0.96, 1.95, 14.87], [2.88, 9.27, 15.53], [2.88, 4.24, 15.77], [0.96, 10.54, 16.62], [0.96, 6.0, 16.89], [2.88, 7.75, 17.54], [0.96, 2.14, 18.57], [2.88, 0.39, 19.23], [2.88, 4.93, 19.5], [0.96, 9.85, 20.35], [0.96, 3.66, 20.59], [2.88, 7.56, 21.25], [2.88, 1.37, 21.49], [0.96, 6.29, 22.34], [0.96, 10.83, 22.61], [2.88, 9.08, 23.27], [0.98, 3.55, 24.33], [2.9, 5.41, 25.11], [2.9, 0.73, 25.22], [0.98, 6.96, 26.24], [0.98, 2.22, 26.38], [2.89, 9.83, 26.65], [2.9, 4.08, 27.24], [0.98, 10.55, 28.1], [0.98, 5.97, 28.63], [2.9, 7.55, 29.4], [0.99, 3.56, 52.62], [2.91, 7.96, 53.36], [2.92, 6.7, 51.24], [1.0, 5.32, 51.09], [1.0, 3.96, 49.14], [2.92, 8.09, 49.2], [2.92, 6.69, 47.22], [1.0, 5.32, 47.21], [1.0, 3.97, 45.26], [2.92, 8.12, 45.26], [2.92, 6.69, 43.3], [1.0, 5.32, 43.3], [1.0, 3.97, 41.34], [2.92, 8.12, 41.34], [2.92, 6.69, 39.38], [1.0, 5.32, 39.38], [1.0, 3.97, 37.42], [2.92, 8.12, 37.43], [2.92, 6.69, 35.45], [1.0, 5.31, 35.47], [1.0, 3.98, 33.49], [2.92, 8.14, 33.49], [2.91, 6.54, 31.67], [0.99, 5.22, 31.5], [0.99, 9.17, 52.62], [2.91, 2.35, 53.36], [2.92, 1.09, 51.24], [1.0, 10.93, 51.09], [1.0, 9.57, 49.14], [2.92, 2.48, 49.2], [2.92, 1.08, 47.22], [1.0, 10.93, 47.21], [1.0, 9.58, 45.26], [2.92, 2.52, 45.26], [2.92, 1.08, 43.3], [1.0, 10.93, 43.3], [1.0, 9.58, 41.34], [2.92, 2.52, 41.34], [2.92, 1.08, 39.38], [1.0, 10.93, 39.38], [1.0, 9.58, 37.42], [2.92, 2.52, 37.43], [2.92, 1.07, 35.48], [1.0, 10.92, 35.48], [1.0, 9.6, 33.5], [2.92, 2.52, 33.51], [2.92, 0.69, 31.97], [1.0, 10.75, 31.42]], "largest_force_eV_per_A": 0.074}, "run_times": ["structure search with the learned potential PET-MAD and D3 (88 atoms): 275 s on 16 vCPUs (AMD EPYC).", "r²SCAN+rVV10 potentials and edges of a bulk crystal in our DFT code, 2 runs (4 to 20 atoms): 6 to 7 s each on 16 vCPUs (AMD EPYC, Intel Xeon).", "HSE06 band edges of a bulk crystal in our DFT code, 2 runs (4 to 20 atoms): 6 to 18 s each on 16 vCPUs (AMD EPYC).", "r²SCAN+rVV10 relaxation of a slab in our DFT code, 5 runs (40 to 88 atoms): 26 to 147 s each on 16 vCPUs (AMD EPYC).", "r²SCAN+rVV10 single point of a slab in our DFT code, 5 runs (40 to 88 atoms): 17 to 70 s each on 16 vCPUs (AMD EPYC)."]}